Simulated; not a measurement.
{"reaction": "H2O + SiF(OSiH3)3 → HF + Si(OH)(OSiH3)3", "site": "SiF(OSiH3)3 stands for a fluoride. The surface is silica.", "what": "Exchange. It breaks H–O and Si–F, and makes H–F and Si–O.", "about": "In area-selective deposition, unwanted growth often starts at a few sites or flaws of the surface that should stay bare. This is one first reaction at such a site, of a precursor, a fragment of one, an inhibitor, a co-reactant or a by-product. The second reactant is a small molecule that stands for one site of a surface, and its other groups only cap the bonds that would go on into the solid. It's free in the gas, so it lacks the solid's stiffness, crowding and neighbouring sites, and a cap that bends round and binds can set a value or a trend. Each molecule is taken as a monomer, though some dimerise, as many of Al's do. The entropies and rates are those of two free molecules, so they don't give a chance of sticking to a surface. The reaction was listed by rule, so the same pair may react faster in another way, and its molecules may never have been made. A complex may be held by a cap, and needn't be the lowest. Formulas show which atoms were joined at the start, and no multiple bonds.", "method": {"program": "PySCF 2.15.1, in Gaussian basis sets with density fitting. Elements beyond Kr have scalar-relativistic core potentials, and lighter ones no relativity.", "search": "The learned potential OrbMol-v2 searched each molecule's shapes, conformers and spins. It sought the path from random guesses with the bonds half made, and by drawing the free molecules together, and followed each saddle down on both sides. Isomers of one complex are taken to interconvert freely.", "structures": "The lowest few forms of each molecule and the lowest path's saddles were relaxed in ωB97X-D3(BJ), in def2-TZVP with def2-SVP on C and H. So were that path's intermediates, and the reactants' complex and the deepest one where the potential binds them by over 34 kJ/mol, in one whole spin. That functional also gave the harmonic vibrations (by finite differences), the dipoles, the Mayer bond orders and the Hirshfeld charges, whose free atoms are spherical, spin-restricted Hartree–Fock ones.", "energies": "Single points on those structures in def2-TZVPD, with no counterpoise correction. ωB97M-V is the main method, and each molecule has the spin that is lowest in it. Open shells are unrestricted, and so is a singlet saddle, pair's complex or molecule with a partly filled d shell, where ωB97X-D3(BJ) finds that lower. Those states were tested for stability only in that functional, from which the others start. The d⁰ molecules of Cr, Ru and Os were tested too, unless a doubt says otherwise, but are taken as open shells only where all four functionals prefer that by 8 kJ/mol or more, since exact exchange favours it. Other singlet molecules are restricted and untested. r²SCAN has no exact exchange, and usually puts barriers too low. Spin–orbit coupling is left out, but for the levels of free O, OH and halogen atoms, which are from separate first-order PBE0 runs in our DFT code.", "CCSD(T)": "On restricted Hartree–Fock orbitals with a frozen core, in def2-TZVPP, plus MP2's change on going to def2-QZVPP. It isn't extrapolated to a complete basis. Transition metals' outer s and p shells, and the d shells of Ga to Br and In to I, are correlated in these valence bases with no counterpoise correction, which overbinds their saddles and complexes (by up to 26 kJ/mol, or 39%, in a few tests in MP2).", "thermal_terms": "Ideal gases at 1 bar, of rigid rotors with unscaled harmonic vibrations, each in one conformer. The entropy of modes under about 100 cm⁻¹ is damped by Grimme's formula. All the methods share these terms.", "rates": "Transition-state theory from the free reactants over each saddle, with Eckart's tunnelling. That is in series with their meeting, as hard spheres 5 Å across, and with the products' parting, by detailed balance with such a meeting (or for a single product, with its falling apart at kT/h). They're forward rates, in the limit of high pressure, with any complex in a steady state. An error of 10 kJ/mol changes one eightfold at 300 °C. The shared entropies' error can be tenfold too, and isn't in the spread."}, "known_errors": ["Against measurements on small molecules, ωB97M-V missed three of our five marks. Its reaction enthalpies are off by 7 kJ/mol on average (8%) in 27 cases with no transition metal, which passed, and by 20 (24%) in 14 with one, which missed. Its 16 rates of abstraction are off threefold on average, which passed. Its 12 other rates are off twentyfold, and their changes between like cases by 106%, which missed. The worst are its only two of transition metals: Ti(NMe2)4 with NH3 is ten million times too slow, for no known reason, and Fe(CO)4 with H2, which changes spin, 20,000 times too fast. Its 20 activation energies are off by 7 kJ/mol (42%), which missed. In that order CCSD(T), which lacks that Ti case, is off by 6%, 16%, elevenfold, eightfold and 21%. Four more cases have no calculated rate. Nearly all the rates are of silanes and germanes, and none is of Mo, W, Ru, Rh or Ir, nor of an exchange between centres, a silylation, an addition to an oxo or a transfer of O.", "In 47 random cases with a rate, most of them small, a separate search from other random starts gave one over ten times higher in 1 (2%), by 300,000 times, and over ten times lower in 2.", "DFT refines only the potential's lowest saddle for a stage, unless that fails. ", "No site's model was checked against a measurement on a surface. So a small difference between two sites may be chance."], "molecules": {"H2O": {"spin": "singlet", "reacting_bonds": ["H–O 0.96 Å, order 1.00"], "dipole_D": 2.05, "symmetry_number": 2}, "SiF(OSiH3)3": {"spin": "singlet", "reacting_bonds": ["Si–F 1.58 Å, order 1.22"], "charges_e": ["Si +0.63"], "dipole_D": 2.32, "symmetry_number": 3}, "HF": {"spin": "singlet", "reacting_bonds": ["H–F 0.93 Å, order 0.97"], "dipole_D": 1.9, "symmetry_number": 1}, "Si(OH)(OSiH3)3": {"spin": "singlet", "reacting_bonds": ["Si–O 1.63 Å, order 1.34"], "charges_e": ["Si +0.61"], "dipole_D": 0.85, "symmetry_number": 1}}, "reaction_enthalpy_at_298_K_kJ_mol": {"ωB97M-V": 38.9, "PW6B95-D3(BJ)": 41.1, "PBE0-D3(BJ)": 38.1, "r²SCAN-D4": 40.6, "CCSD(T)": 38.6, "range": "3.0 kJ/mol, 8% of their mean size", "signs": "agree"}, "of_which_zero_point_kJ_mol": -2.5, "reaction_entropy_at_298_K_J_mol_K": 8.9, "ωB97M-V_reaction_free_energy_at_1_bar_kJ_mol": {"100 °C": 35.7, "200 °C": 35.0, "300 °C": 34.2, "400 °C": 33.3}, "paths": [{"whole_spin": "singlet", "tries": 200, "path": "The lowest found. A lower one may exist.", "stages": [{"saddle_between": "the reactants' complex and the products' complex, by descents on the potential, whose saddle is like this one", "imaginary_mode_cm-1": "487i", "enthalpy_over_the_free_reactants_at_298_K_kJ_mol": {"ωB97M-V": 97.8, "PW6B95-D3(BJ)": 101.1, "PBE0-D3(BJ)": 99.6, "r²SCAN-D4": 92.5, "CCSD(T)": 112.4, "range": "19.9 kJ/mol, 20% of their mean size", "signs": "agree"}, "of_which_zero_point_kJ_mol": 6.3, "entropy_at_298_K_J_mol_K": -171.9, "parting": ["H–O 1.07 Å, order 0.66", "Si–F 2.04 Å, order 0.48"], "forming": ["H–F 1.34 Å, order 0.27", "Si–O 1.80 Å, order 0.83"], "charge_on_the_first_reactants_atoms_e": 0.24, "structure_Å": "O 0.00 0.00 0.00; H 0.79 0.30 0.65; H -0.90 -0.11 0.33; F 1.72 1.25 0.47; Si 0.34 1.43 -1.03; O 0.06 2.91 -0.42; Si 0.85 3.89 0.65; H 2.29 4.03 0.30; H 0.69 3.40 2.03; H 0.20 5.22 0.54; O 1.54 1.19 -2.08; Si 3.19 1.06 -1.96; H 3.69 0.98 -3.36; H 3.78 2.24 -1.30; H 3.56 -0.18 -1.24; O -1.02 1.19 -1.92; Si -1.93 2.25 -2.79; H -2.89 2.96 -1.91; H -1.07 3.24 -3.48; H -2.69 1.47 -3.80"}], "lowest_complexes_found": [{"what": "the products' complex", "enthalpy_over_the_free_reactants_at_298_K_kJ_mol": {"ωB97M-V": 7.5, "PW6B95-D3(BJ)": 9.4, "PBE0-D3(BJ)": 7.1, "r²SCAN-D4": 6.9, "range": "2.5 kJ/mol, of values near zero", "signs": "agree"}, "entropy_at_298_K_J_mol_K": -132.3, "parting": ["H–O 1.67 Å, order 0.09", "Si–F 3.20 Å, order 0.07"], "forming": ["H–F 0.95 Å, order 0.89", "Si–O 1.66 Å, order 1.18"], "charge_on_the_first_reactants_atoms_e": 0.09}]}], "rates": {"°C": [100, 200, 300, 400], "log10_rate_constant_cm3_per_molecule_and_s": {"ωB97M-V": [-28.9, -25.8, -23.7, -22.2], "PW6B95-D3(BJ)": [-29.4, -26.2, -24.0, -22.4], "PBE0-D3(BJ)": [-29.2, -26.0, -23.9, -22.3], "r²SCAN-D4": [-28.2, -25.2, -23.2, -21.8], "CCSD(T)": [-31.0, -27.4, -25.0, -23.3], "range": [2.8, 2.2, 1.8, 1.5]}, "ωB97M-V_log10_chance_per_collision": [-19.7, -16.6, -14.5, -13.1], "ωB97M-V_limited_at_300_°C_by": "a saddle", "ωB97M-V_tunnelling_factor_at_the_highest_saddle": [1.2, 1.1, 1.1, 1.0]}, "run_times": ["search over shapes, conformers and spins, with the learned potential OrbMol-v2, 4 runs (2 to 18 atoms): 12 to 70 s each on 4 vCPUs (AMD EPYC, Intel Xeon).", "ωB97X-D3(BJ) relaxations and vibrations, and single points in four functionals, in PySCF, 2 runs (2 to 3 atoms): 10 to 18 s each on 4 vCPUs (AMD EPYC).", "ωB97X-D3(BJ) relaxations and vibrations, and single points in four functionals, in PySCF, 2 runs (17 to 18 atoms): 841 to 857 s each on 16 vCPUs (AMD EPYC).", "search for a reaction's path, with the learned potential OrbMol-v2, 2 runs (20 atoms): 375 to 707 s each on 16 vCPUs (AMD EPYC, Intel Xeon).", "ωB97X-D3(BJ) saddle search and vibrations, and single points in four functionals, in PySCF (20 atoms): 2,081 s on 16 vCPUs (AMD EPYC).", "ωB97X-D3(BJ) relaxation of a complex, its vibrations, and single points in four functionals, in PySCF (20 atoms): 1,503 s on 16 vCPUs (AMD EPYC).", "CCSD(T) in a triple-zeta basis, and MP2 in that and a quadruple-zeta one, in PySCF, 3 runs (17 to 20 atoms): 2,596 to 7,173 s each on 32 vCPUs (AMD EPYC, Intel Xeon).", "CCSD(T) in a triple-zeta basis, and MP2 in that and a quadruple-zeta one, in PySCF, 2 runs (2 to 3 atoms): 4 to 5 s each on 4 vCPUs (AMD EPYC)."]}